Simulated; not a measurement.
{"formula": "BiI2Br", "space_group": "C2/m", "property": "band gap", "method": {"name": "HSE06, without phonons or spin–orbit coupling, but for the values that name the coupling", "program": "dft", "known_error": "In our tests on 56 compounds of Tl, Pb or Bi, HSE06 without spin–orbit coupling missed the measured gap by 0.5 eV on average, and was usually too wide."}, "notes": ["HSE06's band edges were sought on its k-mesh, at points where the ground state's bands lie at or near their edges, and where its own levels pointed to a narrower gap. So a place that symmetry doesn't fix is usually taken from those bands, and is only rough.", "The change that spin–orbit coupling makes to the gap is from HSE06 made self-consistent with it.", "In our tests on 16 gaps under 4 eV, HSE06 with the coupling was 0.2 eV narrower than measured on average, and it can be 1 eV narrower in an ionic crystal.", "Coordinates of k are in the reciprocal axes of the conventional cell."], "structure": {"cell": {"a": 7.486, "b": 12.692, "c": 7.314, "beta": 109.47}, "sites": [["Bi", "4g", 0, 0.1646, 0], ["I", "8j", 0.2513, 0.1653, 0.7403], ["Br", "4i", 0.2279, 0, 0.2448]], "relaxed_in": "r²SCAN+rVV10", "starting_structure": "a guess, made by putting other elements into another crystal's structure, and relaxing or resizing it with learned potentials"}, "values": {"band_gap_eV": 2.91, "gap_type": "indirect", "valence_top_at": "near k = (0.23, 0.01, 0.14)", "conduction_bottom_at": "zone-boundary point k = (0, 0, 0.5)", "least_direct_gap_eV": 3.05, "least_direct_gap_at": "near k = (0.25, 0.01, 0.18)", "band_gap_with_spin_orbit_eV": 1.9, "least_direct_gap_with_spin_orbit_eV": 2.04}, "ground_state": {"method": "r²SCAN+rVV10", "program": "dft", "energy_above_hull_meV_per_atom": 8, "band_gap_eV": 2.5, "band_gap_with_spin_orbit_eV": 1.56, "magnetic_order": "none"}, "run_times": {"this_property": ["HSE06 single point with band energies, 2 runs (8 atoms): 21 s (30 k-points, bands at 8 k-points) and 21 s (18 k-points, bands at 3 k-points) on 16 vCPUs (Intel Xeon).", "HSE06+SOC single point with band energies (8 atoms, 18 k-points, bands at 3 k-points): 2.7 min on 16 vCPUs (Intel Xeon).", "Together these used 54 vCPU-minutes."]}}